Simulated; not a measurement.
{"property": "ideal shear strength", "host": "ZnTe", "host_structure": "zinc-blende", "load": "shear on (1 1 1) along [1 1 -2]", "series": ["Ideal strengths of zinc-blende ZnTe", "The ideal strength of zinc-blende crystals in shear on (1 1 1) along [1 1 -2]"], "definition": "The crystal's (1 1 1) planes, whose normal is z, are sheared evenly towards [1 1 -2], which is x, with its atoms and the other five stresses relaxed. The ideal strength is the first peak of the true stress against the engineering strain, along a path that keeps the cell's periodicity and the symmetry that the load leaves. It is an upper bound for a crystal with no defects, and real ones usually fail far below it.", "method": "r²SCAN, PBEsol and RPBE each relaxed the crystal and followed its own path, in VASP 6.6.1 (a patched build), in a cell of 2 atoms with 4,096 k-points and Gaussian smearing of 0.1 eV. All values are from plane waves to 600 eV and the PAW datasets Zn_GW and Te (but Te_GW in HSE06). Stresses were corrected for the basis's Pulay stress. An optimiser of ours relaxed whatever the load's symmetry leaves free, until what was left should change the stress by about 1% or 0.02 GPa, though a point, even the peak, can be some 6% high where the crystal is about to give way. The highest point was then nudged, within that symmetry, and relaxed again more tightly. A fall of under 2% or 0.03 GPa isn't counted as a peak. The peak is the highest calculated point, so its strain can be off by half a step, and its stress can be about 2% low. HSE06 is a single point at r²SCAN's peak, on 125 k-points. Its stress is the slope of its energy along that path, with r²SCAN's change to the finer mesh added, so it only estimates its own peak. The runs had no spin, and at the highest stress a start from parallel moments found no lower state. r²SCAN's path was tested near its highest stress, and further back if it was unstable there. The test took the phonons by finite displacements (Phonopy), at the 16 wavevectors of a supercell of 32 atoms with 56 k-points, and long waves in every direction from the elastic constants under that stress. It misses instabilities at other wavevectors, and any that has healed by that strain. Wavevectors are in the conventional cell's reciprocal vectors. Gaps are those on the k-mesh. There is no spin–orbit coupling, zero-point motion or temperature.", "known_errors": "On the cases calculated so far, the main method missed its check against published measurements, most of them taken from abstracts or at second hand: a crystal's lowest limit in shear differed from the stress at an indenter's first pop-in by 38% (1.9 GPa) at the median of 22 crystals, and was the higher in 12, and the order was right in 83% of the pairs whose measurements differ by over 30%. In a sample of cases, a finer k-mesh with less smearing moved most peaks by under 1%, but several metals' by up to 7%. Where a curve pauses, the mesh can also decide whether that pause counts as the first peak, and so change the value severalfold. Single points in a second code, our DFT code, on the same structures gave most peak stresses within 2%, and all over 1 GPa within 6%. Where PBEsol's peak was estimated in the same way as HSE06's, as a test, it missed that functional's own by 1% at the median, but by over 10% in a few cases.", "doubts": ["Some of these results are doubtful; see the notes after them."], "peak_stress_GPa": {"r2SCAN": 4.17, "PBEsol": 3.17, "RPBE": 3.5, "HSE06": 4.16}, "agreement": "The methods span 1 GPa, or 27% of their mean size.", "strain_at_the_peak_percent": {"r2SCAN": 56.0, "PBEsol": 42.0, "RPBE": 50.7}, "how_the_path_ends": {"r2SCAN, PBEsol and RPBE": "The stress passes through a smooth peak."}, "earlier_instability": "In r²SCAN no tested phonon or long wave is clearly unstable at a strain of 52.5%, where the stress is 98% of its highest.", "peak_stress_over_modulus_under_this_load_r2SCAN": 0.208, "unstrained_crystal": {"space_group": "F-43m (216)", "conventional_cell_to_which_the_indices_refer": {"r2SCAN": {"a_ang": 6.116}, "PBEsol": {"a_ang": 6.069}, "RPBE": {"a_ang": 6.266}}, "modulus_under_this_load_from_the_elastic_constants_r2SCAN_GPa": 20.0, "the_same_from_a_parabola_through_the_path's_first_three_points_r2SCAN_GPa": 20.2, "structure_r2SCAN": {"cell_ang": [[-1.248, 2.162, 3.531], [-1.248, -2.162, 3.531], [2.497, 0.0, 3.531]], "atoms_ang": ["Zn 0.000 0.000 0.000", "Te 0.000 0.000 2.648"]}}, "path_r2SCAN": {"columns": ["strain_percent", "stress_GPa", "energy_meV_per_atom", "volume_change_percent", "strain_along_z_percent", "the_Zn–Te_bond_that_stretches_most_ang", "gap_eV"], "rows": ["0.0 | 0.0 | 0.0 | 0.0 | 0.0 | 2.648 | 1.78", "1.4 | 0.27 | 0.3 | 0.0 | 0.0 | 2.651 | 1.75", "3.5 | 0.65 | 2.1 | -0.1 | 0.0 | 2.654 | 1.7", "7.0 | 1.22 | 8.1 | -0.1 | 0.0 | 2.661 | 1.62", "10.5 | 1.72 | 17.5 | -0.2 | 0.1 | 2.668 | 1.55", "14.0 | 2.12 | 29.8 | -0.5 | 0.0 | 2.675 | 1.49", "17.5 | 2.45 | 44.6 | -0.8 | -0.1 | 2.681 | 1.35", "21.0 | 2.72 | 61.4 | -1.1 | -0.2 | 2.691 | 1.14", "24.5 | 2.95 | 80.0 | -1.5 | -0.3 | 2.7 | 0.95", "28.0 | 3.13 | 99.8 | -2.0 | -0.6 | 2.71 | 0.77", "31.5 | 3.28 | 120.8 | -2.6 | -0.9 | 2.719 | 0.59", "35.0 | 3.42 | 142.6 | -3.2 | -1.2 | 2.732 | 0.42", "38.5 | 3.56 | 165.3 | -3.8 | -1.5 | 2.748 | 0.26", "42.0 | 3.7 | 188.7 | -4.6 | -1.9 | 2.761 | 0.11", "45.5 | 3.84 | 212.6 | -5.3 | -2.3 | 2.777 | 0.0", "49.0 | 3.97 | 237.3 | -6.1 | -2.6 | 2.795 | 0.0", "52.5 | 4.08 | 262.6 | -7.0 | -3.0 | 2.819 | 0.0", "56.0 | 4.17 | 287.7 | -7.9 | -3.4 | 2.853 | 0.0", "57.8 | 4.09 | 299.3 | -8.2 | -3.3 | 2.923 | 0.0"]}, "tests_of_stability_r2SCAN": {"columns": ["strain_percent", "lowest_phonon", "stiffness_of_the_softest_long_wave_GPa"], "rows": ["52.5 | 0.85 THz at q = (1, 0, 0) | 2.1"]}, "path_PBEsol_strain_percent_and_stress_GPa": "0.0 0.0; 1.4 0.26; 3.5 0.63; 7.0 1.17; 10.5 1.64; 14.0 2.02; 17.5 2.33; 21.0 2.58; 24.5 2.77; 28.0 2.92; 31.5 3.03; 35.0 3.12; 38.5 3.16; 42.0 3.17; 45.5 3.16; 49.0 3.14; 52.5 3.02", "path_RPBE_strain_percent_and_stress_GPa": "0.0 0.0; 1.4 0.23; 3.5 0.57; 7.0 1.07; 10.5 1.51; 14.0 1.88; 17.5 2.19; 21.0 2.45; 24.5 2.66; 28.0 2.83; 31.5 2.97; 35.0 3.09; 38.5 3.2; 42.0 3.3; 45.5 3.41; 49.0 3.49; 50.7 3.5; 51.6 3.49", "at_the_highest_stress_r2SCAN": {"space_group": "Cm (8)", "stresses_xx_yy_zz_yz_xz_xy_GPa_tension_positive": [0.01, -0.01, 0.0, 0.0, 4.17, 0.0], "bonds_in_the_cell_with_their_lengths_unstrained_and_here_ang": ["1 Zn–Te: 2.65 to 2.85", "1 Zn–Te: 2.65 to 2.83", "2 Zn–Te: 2.65 to 2.62"], "structure": {"cell_ang": [[0.843, 2.266, 3.412], [0.843, -2.266, 3.412], [4.247, 0.0, 3.412]], "atoms_ang": ["Zn -0.062 0.000 0.113", "Te 1.545 0.000 2.446"]}}, "gaps_there_on_HSE06's_mesh_eV": {"HSE06": 0.0, "r2SCAN": 0.0}, "notes_on_the_results": {"doubts": ["HSE06's estimate is rough, since on its coarser k-mesh the same estimate of r²SCAN's own stress is 6% off.", "The peak is far out, so a distortion that the path forbids may well set in much earlier."]}, "run_times": ["r²SCAN relaxation of the crystal, in VASP (2 atoms): 253 s on 16 vCPUs (AMD EPYC).", "r²SCAN relaxations along the path, in VASP, 6 runs (2 atoms): 1,237 to 3,102 s each on 16 vCPUs (AMD EPYC).", "r²SCAN single point at the peak, and a trial of moments, in VASP (2 atoms): 732 s on 16 vCPUs (AMD EPYC).", "HSE06 single point at the peak, in VASP (2 atoms): 284 s on 32 vCPUs (Intel Xeon).", "r²SCAN single point at the peak, in VASP (2 atoms): 16 s on 16 vCPUs (Intel Xeon).", "r²SCAN phonons and stiffness of the unstrained crystal, in VASP (32 atoms): 2,783 s on 32 vCPUs (Intel Xeon).", "r²SCAN phonons and stiffness of the strained crystal, in VASP (32 atoms): 6,062 s on 32 vCPUs (Intel Xeon).", "PBEsol relaxation of the crystal, in VASP (2 atoms): 38 s on 16 vCPUs (AMD EPYC).", "PBEsol relaxations along the path, in VASP, 2 runs (2 atoms): 211 to 1,237 s each on 16 vCPUs (AMD EPYC).", "RPBE relaxation of the crystal, in VASP (2 atoms): 32 s on 16 vCPUs (AMD EPYC).", "RPBE relaxations along the path, in VASP, 3 runs (2 atoms): 862 to 1,655 s each on 16 vCPUs (AMD EPYC)."]}